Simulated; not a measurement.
{"property": "energy of slip along a plane", "host": "InN", "host_structure": "wurtzite", "slip": "slip by 1/3[1 -1 0 0] on (0 0 0 1), in the glide set", "condition": "+2% of biaxial strain", "series": ["The slip by 1/3[1 -1 0 0] on (0 0 0 1), in the glide set in wurtzite InN, by biaxial strain"], "definition": "It's the generalised stacking-fault energy: the excess over the perfect crystal, for each unit of area, as the crystal above a plane slips on that below. Its highest value is the unstable fault energy, and isn't a dislocation's Peierls barrier. On the straight path the atoms and the cell relax only along the normal. No atom relaxes along the vector, and the plane keeps its smallest cell, so a lower route may exist. Where the plane has unlike gaps between its layers of atoms, the curve is for one of them, which the structure shows. The strain lies in the fault's plane, and the crystal is free along the normal.", "method": "r²SCAN, with plane waves and PAW, in a leaning periodic cell of 16 atoms with no vacuum, and one slip plane in its 23 Å. The learned potential PET-MAD mapped 77 shifts, up to 0.7 Å to either side of the straight path, in the unstrained neutral crystal. It found no route over 4% lower, and r²SCAN's top fell by under 2% when it was shaken and freed sideways. The plane waves faded out smoothly about a cutoff of 510 eV, with Gaussian smearing of 0.05 eV, and energies are taken to zero width. It was relaxed on 8×8×1 k-points, and its energy is on 13×13×1. The DFT code's search for lower electronic states ran on each final structure, and included magnetic ones. HSE06, PBEsol and LDA repeated the highest points and the end as single points on r²SCAN's structures, at 480, 480 and 480 eV. The structures were scaled by 0.998 for PBEsol and 0.988 for LDA, which brings the pure host to that functional's own volume. HSE06 took the coarser mesh, and its energies add r²SCAN's change from that to the finer one. There is no spin–orbit coupling, and no vibration or temperature. Neighbours are listed out to 2.64 Å, or to 1.22 times the nearest one's distance if that is more.", "known_errors": "The energy of slip hasn't been checked against measurements. Cells half as long again moved six curves' tops by 0.3% on average. A search on a wider grid, with about four times the points, found no lower unbroken path for any of 20 curves drawn at random. The effect of strain or of carriers hasn't been checked against measurements.", "doubts": ["Some of these results are doubtful; see the notes after them."], "geometry_r2SCAN": {"vector_in_the_printed_cells_ang": [0.0, 2.089, 0.0], "its_length_ang": 2.089, "gap_between_the_atomic_planes_ang": 0.635}, "straight_path": {"highest_energy_mJ_per_m2": {"r2SCAN": 1344, "HSE06": 1344, "PBEsol": 1293, "LDA": 1382}, "agreement": "The methods agree on the sign. They span 89, or 7% of their mean size.", "its_share_of_the_vector": 0.5, "steepest_slope_r2SCAN_GPa": 20.45, "curve_r2SCAN": {"share_of_the_vector": [0.1, 0.2, 0.3, 0.4, 0.5, 0.6, 0.7, 0.8, 0.9, 1.0], "energy_mJ_per_m2": [218, 631, 1007, 1254, 1344, 1275, 1052, 703, 316, 112], "restoring_stress_GPa": [17.7, 20.03, 15.28, 8.16, 0.5, -7.09, -14.08, -18.73, -16.66, 0.0], "expansion_along_the_normal_ang": [0.04, 0.13, 0.22, 0.27, 0.3, 0.28, 0.24, 0.17, 0.1, 0.06], "gap_on_the_mesh_eV": [0.76, 0.6, 0.48, 0.42, 0.39, 0.41, 0.45, 0.53, 0.64, 0.69], "shortest_distance_across_the_plane_ang": ["N–In 2.10", "N–In 2.06", "N–In 2.03", "N–In 2.02", "N–In 2.02", "N–In 2.02", "N–In 2.04", "N–In 2.06", "N–In 2.11", "N–In 2.19"]}, "at_the_highest_point_r2SCAN": {"on_the_coarser_mesh_mJ_per_m2": 1345, "nearest_inequivalent_atoms": [{"element": "N", "height_ang": -3.25, "neighbours_ang": "1 In at 2.166, 3 In at 2.190", "bader_charge_e": -1.53}, {"element": "In", "height_ang": -2.59, "neighbours_ang": "1 N at 2.139, 3 N at 2.190", "bader_charge_e": 1.57}, {"element": "N", "height_ang": -0.45, "neighbours_ang": "2 In at 2.020, 1 In at 2.139", "bader_charge_e": -1.52}, {"element": "In", "height_ang": 0.45, "neighbours_ang": "2 N at 2.020, 1 N at 2.173", "bader_charge_e": 1.48}, {"element": "N", "height_ang": 2.62, "neighbours_ang": "1 In at 2.173, 3 In at 2.191", "bader_charge_e": -1.54}, {"element": "In", "height_ang": 3.28, "neighbours_ang": "1 N at 2.166, 3 N at 2.191", "bader_charge_e": 1.53}], "cell_ang": [[3.619, 0.0, 0.0], [1.809, 3.134, 0.0], [0.0, 1.045, 22.809]], "atoms_ang": ["In 1.809 1.045 0.242", "N 1.809 1.045 2.409", "In 3.619 2.089 3.065", "N 3.619 2.089 5.231", "In 1.809 1.045 5.888", "N 1.809 1.045 8.053", "In 3.619 2.089 8.711", "N 3.619 2.089 10.850", "In 1.809 2.089 11.749", "N 1.809 2.089 13.922", "In 3.619 3.134 14.584", "N 3.619 3.134 16.749", "In 1.809 2.089 17.406", "N 1.809 2.089 19.573", "In 3.619 3.134 20.229", "N 3.619 3.134 22.396"]}}, "energy_at_the_straight_path's_end_mJ_per_m2": {"r2SCAN": 112, "HSE06": 134, "PBEsol": 93.5, "LDA": 93.6}, "perfect_crystal_r2SCAN": {"space_group": "P6_3mc (186)", "unstrained_cell_to_which_the_indices_refer": {"a_ang": 3.548, "b_ang": 3.548, "c_ang": 5.722, "alpha": 90.0, "beta": 90.0, "gamma": 120.0}, "bulk_modulus_at_fixed_shape_and_sites_GPa": 140, "unstrained_gap_eV": 0.08, "stress_xx_yy_zz_GPa_tension_positive": [4.9, 4.9, 0.0], "atoms": [{"element": "In", "neighbours_ang": "4 N at 2.182", "bader_charge_e": 1.55}, {"element": "N", "neighbours_ang": "4 In at 2.182", "bader_charge_e": -1.55}]}, "notes_on_the_results": {"doubts": ["In HSE06 the DFT code warned of gap_may_close. That is a numerical caution on a cell with little or no gap, and not a finding."]}, "run_times": ["r²SCAN relaxation of the perfect crystal, in the DFT code (4 atoms): 14 s on 8 vCPUs (AMD EPYC).", "a search of paths of slip on the learned potential PET-MAD (8 atoms): 15 s on 16 vCPUs (AMD EPYC).", "r²SCAN single points of the perfect crystal, in the DFT code (16 atoms): 195 s on 8 vCPUs (Intel Xeon).", "r²SCAN relaxations and single points along a slip, in the DFT code, 2 runs (16 atoms): 83 to 443 s each on 16 vCPUs (AMD EPYC 9R45, Intel Xeon 6975P-C).", "HSE06 single points on r²SCAN's structures, in the DFT code (16 atoms): 243 s on 16 vCPUs (AMD EPYC 9R45).", "PBEsol search for the perfect crystal's volume, in the DFT code (4 atoms): 5 s on 8 vCPUs (AMD EPYC).", "PBEsol single points on r²SCAN's structures, in the DFT code (16 atoms): 86 s on 16 vCPUs (Intel Xeon 6975P-C).", "LDA search for the perfect crystal's volume, in the DFT code (4 atoms): 6 s on 8 vCPUs (AMD EPYC).", "LDA single points on r²SCAN's structures, in the DFT code (16 atoms): 68 s on 16 vCPUs (Intel Xeon 6975P-C)."]}